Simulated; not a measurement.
{"formula": "Th2CoNiSi4", "space_group": "Amm2", "property": "orbital make-up of the electronic states", "method": {"name": "r²SCAN, with Löwdin's projections of the states", "program": "our DFT code", "known_error": "In our tests on 61 crystals, our DFT code and VASP agreed within 0.05 eV on a centre and 1 point on a share nine times in ten, but another choice of orbitals often changes a share by 10 to 60% of itself, and typically moves a centre by 0.1 eV, or by 0.3 for an early metal's d and 0.7 for a metal's p."}, "notes": ["Our DFT code projects the states on free atoms' orbitals, made orthogonal by Löwdin's method, and our own script averages over energy, so counts and shares are approximate.", "A shell's centre is the mean energy of the middle 80% of its filled states, over all its element's atoms, and its marks are the means around their 10% and 90% points. Its count includes its share of the bonds, so a formally empty shell has one too.", "Energies are from the Fermi level, and states are counted down to −12 eV, or −17 for Th 6d and Si 3p. A shell may have gaps between its marks, so its centre is a mean and needn't be a level. Weight in a distant band can pull a mark far out, and the centre too.", "Densities of states are of both spins, and are converged to about 5%, except beside narrow peaks and in dips. Those at the Fermi level are averaged over about 0.1 eV, so beside a steep edge they take in its tail.", "The rest of the states lies in shells that aren't named, such as most elements' outer s, or in no orbital, as between the atoms. Most metals' empty p shells aren't projected on, so their neighbours' counts and shares take in part of that weight.", "The d shell of Th is wide enough to take in part of the neighbours' states, so its weight in the filled states and at the Fermi level can be too high.", "The f shell of Th is empty in the free atom, so its count is mixed in from other states, and its weight in the filled states and at the Fermi level depends much on the projection.", "These states are calculated without spin–orbit coupling, which would split Th 5f and Th 6d."], "structure": {"cell": {"a": 4.081, "b": 4.131, "c": 16.37}, "sites": [["Th", "2a", 0, 0, 0], ["Th", "2b", 0.5, 0, 0.2157], ["Co", "2a", 0, 0, 0.7902], ["Ni", "2b", 0.5, 0, 0.4289], ["Si", "2a", 0, 0, 0.3567], ["Si", "2a", 0, 0, 0.6508], ["Si", "2b", 0.5, 0, 0.5697], ["Si", "2b", 0.5, 0, 0.8577]], "relaxed_in": "r²SCAN", "starting_structure": "a guess, made by putting other elements into another crystal's structure, and relaxing or resizing it with learned potentials"}, "values": {"filled_shells": {"Th 6d": {"electrons_per_atom": 3.0, "centre_eV": -3.11, "lower_mark_eV": -8.3, "upper_mark_eV": -0.6}, "Th 5f": {"electrons_per_atom": 0.6, "centre_eV": -1.92, "lower_mark_eV": -5.6, "upper_mark_eV": -0.3}, "Co 3d": {"electrons_per_atom": 8.0, "centre_eV": -1.79, "lower_mark_eV": -3.7, "upper_mark_eV": -0.7}, "Ni 3d": {"electrons_per_atom": 8.8, "centre_eV": -2.58, "lower_mark_eV": -4.0, "upper_mark_eV": -1.4}, "Si 3p": {"electrons_per_atom": 2.7, "centre_eV": -3.5, "lower_mark_eV": -7.1, "upper_mark_eV": -1.1}}, "states_at_the_fermi_level_per_eV_per_atom": 0.29, "mean_states_per_eV_per_atom_in_ranges_from_the_fermi_level": {"−1.5 to 0 eV": 0.76, "−0.3 to 0 eV": 0.38, "0 to 0.3 eV": 0.27, "0 to 1.5 eV": 0.44}, "shares_at_the_fermi_level_percent": {"Th 6d": 22, "Si 3p": 22, "Co 3d": 20, "Th 5f": 16, "Ni 3d": 9, "the rest": 11}, "states_at_the_fermi_level_per_eV_per_atom_of_its_element": {"Th 6d": 0.26, "Th 5f": 0.18, "Co 3d": 0.46, "Ni 3d": 0.21, "Si 3p": 0.13}}, "ground_state": {"method": "r²SCAN", "program": "our DFT code", "energy_above_hull_meV_per_atom": 0, "magnetic_order": "none"}, "notes_on_the_results": {"notes": ["Within 1.5 eV of the Fermi level the density of states, per eV and atom and averaged over about 0.1 eV, is highest (1.38) at −1.20 eV. It stays above half of that from −1.43 to −0.78 eV. Within 1.5 eV of the Fermi level it is lowest (0.26) at +0.10 eV."]}, "run_times": {"this_property": ["Our DFT code, r²SCAN single point with density of states (8 atoms, 9×9×9 k-mesh, 16×16×16 k-mesh for the density of states): 88 s on 16 vCPUs (Intel Xeon)."]}}